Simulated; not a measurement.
{"film": "amorphous In₂O₃ (in cells of 150 atoms)", "defect": "one H in an oxygen vacancy", "series": "Single H atoms in oxygen vacancies in amorphous In₂O₃ (in cells of 150 atoms), from site to site", "method": "Plane-wave PAW DFT in our DFT code, at the one k-point (¼, ¼, ¼) and at the film's own fixed lattice. r²SCAN found the structures, with the middle of a smooth cutoff at 330 eV in the searches and then at 540 eV. HSE06, DD-PBE0 and HISS are single points at those structures, at 510 eV. DD-PBE0 has 1/ε∞ = 0.238 of exact exchange, by the film's calculated ε∞, and HISS is a double range-separated hybrid. An even number of electrons was relaxed without spin, and then tested for a lower magnetic state in r²SCAN, but in the hybrids only at saddles with a narrow gap. \"HSE06, relaxed\" is no single point, but has each structure converged again in HSE06. At each charge DFT relaxed starting structures about the site, and for a full shell that stayed there a learned potential proposed more. The lowest form at the site was taken, which needn't be the lowest in the cell. Where hops were searched, it then settled, step by step, into any lower minimum that it reaches with its electrons kept, either over less than 0.2 eV or, if that minimum is no hop away, by a way no higher than its lowest hop. Values are for the settled form unless they say otherwise. Only forms with the H on metal were searched, and a hydroxyl beside trapped electrons may lie lower, as one did by 1.1 eV in r²SCAN in a cell of amorphous SnO₂. Further electrons count as the defect's if a metal within 4.2 Å of the H has a good share of them, so their trap may be a new bond beside it. Some starts at −1 moved metals, an O or the H by 1 to 3 Å to make room for one, and how fast such a form arises is unknown. The learned potential followed up only the first round of those starts, and only where that gave a new or lower form. A hop moves an O or H by over 1.5 Å to another site, or changes what an H is bonded to. It keeps any trapped electrons at every minimum and saddle on its way, and in r²SCAN has a barrier back of at least 0.15 eV. Its barrier is r²SCAN's highest saddle over the start, with no zero-point energy or correction for images. Where it has several, those within 0.1 eV of that one were tested too, and some lower ones, as where its prefactor is large. Its rate adds the waiting time over any of them that lengthens the wait by a quarter or more in some method. An untested one may still be the slowest. A rate is along that one way, and counts no time in any minimum but the start. A hop's end may fall further. A single hop may be undone, so these aren't the activation energies of diffusion. Climbing-image nudged elastic bands (NEBs) ran towards the likeliest neighbouring minima. A saddle was sought at each hump, and any that converged was relaxed down both sides, until saddles, or NEBs with no hump, joined the two ends, or a few rounds had run. The lowest hops found are given, with each sort of end in turn. Rates are from harmonic transition-state theory with quantum modes and no thermal expansion, times Skodje and Truhlar's tunnelling factor for a parabolic barrier. A prefactor is one saddle's rate divided by exp(−barrier/kT), so it includes the zero-point energy, which the barrier leaves out. Every method's rate has r²SCAN's prefactor, in which any other mode within 15 cm⁻¹ of zero counts as 15. The modes are the whole cell's, at the lower cutoff. Structures and charges are r²SCAN's. A metal counts as bonded to O and to H within 2.65 and 2.45 Å for In. A bond to O is broken or made if it passes that by 0.15 Å on both sides. Coordinates are in Å from the O, the vacant site, the H or the middle of two H.", "film's_making": "The film is modelled by 6 cubic and periodic cells of 150 atoms, with no surface and no hydrogen of their own. They're fully oxidised (In at +3), so no cation dopes them, and they have no carriers. A learned potential cooled each from a melt, at 30 K/ps from 1,900 to 700 K, at no pressure. 6 more of this film's cells were dropped for beginning to crystallise. r²SCAN relaxed the cells to zero pressure, though a cube keeps a shear stress, mostly of 1 to 2 GPa, and aged them: it put a vacancy (neutral, and +2) or a proton at each O, or a hydride beside each metal atom, relaxed, undid that and relaxed again, and kept forms that were over 0.04 eV lower with no O–O or metal–metal bond. A wider search can still find lower ones. A sputtered or ALD film isn't made so, and its structure may differ.", "known_errors": "A random sample of defects was repeated, across some tens of amorphous oxides of In or Sn with various other cations. At the same structures, 55 r²SCAN barriers differed in VASP by 0.04 eV (root mean square; 5% of their mean). Against the RPA at the same structures, 227 barriers differed by 14% of their mean in r²SCAN, 8% in HSE06, 7% in DD-PBE0 and 18% in HISS (root mean squares). On average r²SCAN's were 7% lower, and HISS's 7% higher. The following tests are of the same methods in amorphous In–Ga–Zn oxides, and not in this film. At 34 sites r²SCAN's search was repeated with twice the effort and another seed. Of their 50 lowest barriers, 37 stayed within 0.05 eV. The rest moved by a median of 24%, and three several-fold, mostly as the defect began in another form. At the full cutoff and with opposite finite differences, 12 hops' r²SCAN prefactors moved by 0.08 of a decade (root mean square; 20%), but the harmonic approximation itself wasn't tested. Converged again in cells eight times as large, in r²SCAN at the lower cutoff, 61 barriers moved by 0.10 eV (root mean square; 12% of their mean), and most where the defect rearranges the film widely. Nine more had saddles whose filled level lay over r²SCAN's conduction edge or within 0.3 eV of it, and at least four of those ionised. Even with their electrons kept at the defect, the nine fell by 25% on average (17% in HSE06 at those structures), and two by over 75%.", "lab_check": "Nothing that this method gives for defects in this film has been checked against measurements. Against six measured amorphous oxides with Sn or Mg, HSE06's gaps were on average 31% too narrow, and HISS's and DD-PBE0's 12 and 15% off (root mean squares). What follows is of the same method in oxides of In, Ga and Zn alone. We found no measured barrier or rate that is known to be this defect's, so these values are unchecked. Models of films' anneals and transistors' drift that were built on like calculations have missed their tests against measurements.", "cell": {"atoms": "In60 O90", "side_Å": 12.55, "film's_density_g/cm³": 7.01}, "site": "cell 3, site 71 (In3), an O that was chosen at random, apart from its cell's others", "charges": [{"charge": "+1", "start": {"vacant_O_site_in_the_perfect_film": {"its_metals_(and_how_many_O_each_has)": "In at 2.10 Å (5 O), In at 2.12 Å (5 O), In at 2.17 Å (5 O)", "Bader_charge_e": -1.27, "electron's_potential_energy_over_the_mean_at_O_eV": 0.07}, "hydrogen_is": "H on metal", "hydrogen": [{"nearest_O_Å": 2.688, "its_metals": "In at 1.83 Å (4 O), In at 2.01 Å (4 O)", "Bader_charge_e": -0.43}]}, "search": "36 relaxations at neighbouring places, 13 NEBs and 19 saddles", "ionising": "It can give electrons to the conduction band, as it becomes a hydroxyl. In r²SCAN the lowest such way found has its top 1.04 eV over the start. That is only an upper bound, and has no rate, since the band lies well over its true edge at this k-point. That way is lower than any hop that was found at this charge, so in r²SCAN it would probably ionise first.", "hops": [{"hop": "from H on metal to a hydroxyl", "saddles_on_the_way": 1, "H_moves_Å": [2.25], "film's_change": {"furthest_move": "O by 0.58 Å", "move_over_0.5_Å": "1 O", "bonds_broken": "1 In–O"}, "saddle": {"its_unstable_mode_moves_most": "H", "hydrogen": [{"nearest_O_Å": 1.441, "next_O_Å": 2.44, "between_those_O_Å": 3.04, "nearest_O's_metals": "In at 2.21 Å (5 O), In at 2.30 Å (6 O), In at 2.33 Å (4 O), In at 2.42 Å (6 O)", "its_metals": "In at 2.01 Å (4 O), In at 2.12 Å (4 O)", "Bader_charge_e": -0.05}], "atoms_within_3.5_Å_of_the_moving_H_xyz": "H 0.00 0.00 0.00; O 0.78 -0.64 1.03; In 0.93 -1.33 -1.19; In -1.82 0.56 -0.92; O -2.12 0.23 1.18; In -0.69 -0.13 2.59; O -0.25 2.38 1.48; In 0.89 3.12 -0.22; O -0.34 -1.81 -2.77; O 2.55 -0.54 -2.17; In 0.81 -3.00 1.56", "imaginary_wavenumber_cm⁻¹": 1426}, "end": {"hydrogen_is": "a hydroxyl", "hydrogen": [{"nearest_O_Å": 0.983, "next_O_Å": 1.92, "between_those_O_Å": 2.83, "nearest_O's_metals": "In at 2.22 Å (6 O), In at 2.25 Å (5 O), In at 2.46 Å (4 O)", "Bader_charge_e": 0.59}], "trapped_electrons": {"of_the_highest_filled_level": "In with 4 O has 18% (and gains 0.51 e), In with 4 O has 16% (and gains 0.46 e)", "closest_of_those_metals": "In–In at 2.99 Å, against 3.50 in the perfect film"}}, "end_over_the_start_eV": {"r²SCAN": -0.13, "HSE06": -0.21, "DD-PBE0": -0.21, "HISS": -0.03, "HSE06, relaxed": -0.24}, "barrier_eV": {"r²SCAN": 1.19, "HSE06": 1.22, "DD-PBE0": 1.22, "HISS": 1.47, "HSE06, relaxed": 1.2}, "barrier's_range_across_methods": {"eV": 0.28, "percent_of_their_mean": 22}, "repeats": [{"method": "Exact exchange with RPA correlation in our DFT code, on r²SCAN's orbitals, with a screening cutoff of 200 eV and at the same k-point and structures. The program warns of so coarse a mesh, but in one InGaZnO₄ cell a 2×2×2 one moved a level and two barriers by under 0.01 eV (about 1% of a barrier).", "barrier_eV": 1.33}], "zero-point_change_eV": -0.08, "rates": {"100 °C": {"prefactor_THz": 1200.0, "log10_of_the_rate_per_second": {"r²SCAN": -1.0, "HSE06": -1.4, "DD-PBE0": -1.5, "HISS": -4.7, "HSE06, relaxed": -1.2}, "range_in_decades": 3.8, "H's_rate_over_D's": 6.0}, "250 °C": {"prefactor_THz": 250.0, "log10_of_the_rate_per_second": {"r²SCAN": 3.0, "HSE06": 2.6, "DD-PBE0": 2.6, "HISS": 0.3, "HSE06, relaxed": 2.8}, "range_in_decades": 2.7, "H's_rate_over_D's": 2.4}, "400 °C": {"prefactor_THz": 160.0, "log10_of_the_rate_per_second": {"r²SCAN": 5.3, "HSE06": 5.0, "DD-PBE0": 5.0, "HISS": 3.2, "HSE06, relaxed": 5.2}, "range_in_decades": 2.1, "H's_rate_over_D's": 1.9}}, "notes": ["At the end, in r²SCAN, the highest filled level lies over the conduction edge or within 0.3 eV of it, so in a larger cell the band may take its electrons."]}, {"hop": "H moves among the metals", "saddles_on_the_way": 3, "H_moves_Å": [2.85], "film's_change": {"furthest_move": "O by 0.92 Å", "move_over_0.5_Å": "1 O", "bonds_broken": "2 In–O", "bonds_made": "1 In–O"}, "saddle": {"its_unstable_mode_moves_most": "H", "hydrogen": [{"nearest_O_Å": 2.382, "its_metals": "In at 1.99 Å (5 O)", "Bader_charge_e": -0.44}], "atoms_within_3.5_Å_of_the_moving_H_xyz": "H 0.00 0.00 0.00; In -0.35 1.06 1.65; O -2.21 0.78 0.41; In 1.37 -0.28 -2.02; O 1.66 0.39 1.86; O 1.33 -2.29 -0.08; O -0.52 -1.10 -2.42; O 2.79 0.14 -0.55; In -2.15 0.14 -1.93; O 0.42 2.80 0.63; O 1.33 1.96 -1.87; In -0.25 -3.00 0.97; In 2.38 2.12 0.08; In 2.73 -1.32 1.24; In -0.47 3.04 -1.21", "imaginary_wavenumber_cm⁻¹": 256}, "end": {"hydrogen_is": "H on metal", "hydrogen": [{"nearest_O_Å": 2.407, "its_metals": "In at 1.99 Å (5 O), In at 2.17 Å (6 O)", "Bader_charge_e": -0.47}]}, "end_over_the_start_eV": {"r²SCAN": 1.43, "HSE06": 1.42, "DD-PBE0": 1.42, "HISS": 1.51}, "barrier_eV": {"r²SCAN": 1.63, "HSE06": 1.64, "DD-PBE0": 1.64, "HISS": 1.76}, "barrier's_range_across_methods": {"eV": 0.13, "percent_of_their_mean": 8}, "zero-point_change_eV": -0.05, "rates": {"100 °C": {"prefactor_THz": 120.0, "log10_of_the_rate_per_second": {"r²SCAN": -7.9, "HSE06": -8.1, "DD-PBE0": -8.1, "HISS": -9.6}, "range_in_decades": 1.7, "H's_rate_over_D's": 1.7}, "250 °C": {"prefactor_THz": 92.0, "log10_of_the_rate_per_second": {"r²SCAN": -1.7, "HSE06": -1.9, "DD-PBE0": -1.8, "HISS": -3.0}, "range_in_decades": 1.2, "H's_rate_over_D's": 1.5}, "400 °C": {"prefactor_THz": 81.0, "log10_of_the_rate_per_second": {"r²SCAN": 1.7, "HSE06": 1.6, "DD-PBE0": 1.6, "HISS": 0.8}, "range_in_decades": 1.0, "H's_rate_over_D's": 1.4}}, "notes": ["At the saddle, relaxing in HSE06 led to another structure, with a move of 0.6 Å, so that has no value.", "At the end, relaxing in HSE06 led to another structure, with a move of 0.7 Å, so that has no value."]}]}], "note_on_the_runs": "A run of rough relaxations has up to four, with the time of all and the steps of the longest.", "run_times": ["rough r²SCAN relaxations of a search, in our DFT code, 9 runs (150 atoms): 431 to 1,631 s each on 4 vCPUs (AMD EPYC, Intel Xeon).", "rough r²SCAN bands, with their saddles and descents, in our DFT code, 13 runs (150 atoms): 722 to 5,069 s each on 4 vCPUs (AMD EPYC, Intel Xeon).", "r²SCAN saddle search and single point, in our DFT code, 3 runs (150 atoms): 170 to 481 s each on 8 vCPUs (AMD EPYC, Intel Xeon).", "single points in HSE06, DD-PBE0, HISS, with the search for lower states, in our DFT code (150 atoms): 1,162 s on 32 vCPUs (AMD EPYC).", "HSE06 saddle search and single point, in our DFT code, 2 runs (150 atoms): 597 to 5,857 s each on 16 vCPUs (AMD EPYC, Intel Xeon).", "r²SCAN relaxation and single point, in our DFT code, 2 runs (150 atoms): 296 to 334 s each on 8 vCPUs (Intel Xeon).", "single points in HSE06, DD-PBE0, HISS, with the search for lower states, in our DFT code, 3 runs (150 atoms): 556 to 652 s each on 16 vCPUs (AMD EPYC).", "HSE06 relaxation and single point, in our DFT code, 2 runs (150 atoms): 447 to 1,352 s each on 16 vCPUs (AMD EPYC, Intel Xeon).", "the whole cell's rough r²SCAN force constants, by finite differences, in our DFT code, 3 runs (150 atoms): 141 to 183 s each on one H100.", "single point with r²SCAN, then the RPA, in our DFT code, 2 runs (150 atoms): 80 to 86 s each on one H100."]}